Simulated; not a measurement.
{"formula": "ThPtAl4Ge2", "space_group": "R-3m", "property": "plasma frequency and Fermi velocity", "method": {"name": "r²SCAN", "program": "The DFT code and BoltzTraP2 26.3.1", "known_error": "In our tests on 28 metals, its plasma frequencies missed the measured ones by 13% in the median and were mostly too high, most of all in the magnets Fe and FeSn, at 1.7 and 2.6 times the measured."}, "notes": ["BoltzTraP2 interpolated the bands from 438 irreducible k-points. The sums over the Fermi surface are at 300 K, without spin–orbit coupling. The plasma frequency is Drude's, unscreened. All electrons are taken to have one mean free path λ, which isn't calculated. Correlations that make electrons heavier are left out."], "structure": {"cell": {"a": 4.202, "c": 31.554}, "sites": [["Th", "3a", 0, 0, 0], ["Pt", "3b", 0, 0, 0.5], ["Al", "6c", 0, 0, 0.1889], ["Al", "6c", 0, 0, 0.4208], ["Ge", "6c", 0, 0, 0.2752]], "relaxed_in": "r²SCAN", "starting_structure": "a guess, made by putting other elements into another crystal's structure, and relaxing or resizing it with learned potentials"}, "values": {"plasma_frequency_eV": 3.73, "rms_fermi_velocity_1e5_m_per_s": 6.13, "resistivity_times_mean_free_path_1e-16_ohm_m2": 22.6, "lowest_plasma_frequency_eV": 2.11, "highest_plasma_frequency_eV": 4.32, "resistivity_times_mean_free_path_along_best_axis_1e-16_ohm_m2": 17.0, "resistivity_times_mean_free_path_along_worst_axis_1e-16_ohm_m2": 65.7}, "ground_state": {"method": "r²SCAN", "program": "dft", "energy_above_hull_meV_per_atom": 0, "magnetic_order": "none"}, "notes_on_the_results": {"notes": ["The plasma frequency is 4.32 eV in the ab plane and 2.11 along c, with a root mean square of 3.73. On their own k-mesh, these sums have 0.29 states per eV and atom at the Fermi level.", "The resistivity times λ is 17.0 × 10⁻¹⁶ Ω m² in the ab plane and 65.7 along c, with a harmonic mean of 22.6."]}, "run_times": {"this_property": ["r²SCAN single point with band energies (8 atoms, 392 k-points, bands at 66 k-points): 16 s on 4 vCPUs (Intel Xeon).", "r²SCAN single point with band energies, 4 runs (8 atoms, 392 k-points): from 9 s (bands at 165 k-points) to 13 s (bands at 320 k-points) on 16 vCPUs (Intel Xeon), summing to 42 s.", "BoltzTraP2, band interpolation and Boltzmann transport, 3 runs (8 atoms, 4 bands): from 6 s (66 irreducible k-points) to 6 s (438 irreducible k-points) on 4 vCPUs (AMD EPYC), summing to 18 s.", "Together these used 13 vCPU-minutes."]}}